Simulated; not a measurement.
{"reaction": "Hf(CH3O)3Cp + cyclo[NHSiH2NHSiH2] → Hf(cyclo[NSiH2NHSiH2])(CH3O)3 + CpH", "site": "cyclo[NHSiH2NHSiH2] stands for a silazane ring of two Si. The surface is silicon nitride.", "what": "Exchange. It breaks Hf–C and H–N, and makes Hf–N and H–C.", "abbreviations": {"CpH": "cyclopentadiene, C5H6", "Cp": "cyclopentadienyl, C5H5"}, "about": "In area-selective deposition, unwanted growth often starts at a few sites or flaws of the surface that should stay bare. This is one first reaction at such a site, of a precursor, a fragment of one, an inhibitor, a co-reactant or a by-product. The second reactant is a small molecule that stands for one site of a surface, and its other groups only cap the bonds that would go on into the solid. It's free in the gas, so it lacks the solid's stiffness, crowding and neighbouring sites, and a cap that bends round and binds can set a value or a trend. Each molecule is taken as a monomer, though some dimerise, as many of Al's do. The entropies and rates are those of two free molecules, so they don't give a chance of sticking to a surface. The reaction was listed by rule, so the same pair may react faster in another way, and its molecules may never have been made. A complex may be held by a cap, and needn't be the lowest. Formulas show which atoms were joined at the start, and no multiple bonds.", "method": {"program": "PySCF 2.15.1, in Gaussian basis sets with density fitting. Elements beyond Kr have scalar-relativistic core potentials, and lighter ones no relativity.", "search": "The learned potential OrbMol-v2 searched each molecule's shapes, conformers and spins. It sought the path from random guesses with the bonds half made, and by drawing the free molecules together, and followed each saddle down on both sides. Isomers of one complex are taken to interconvert freely.", "structures": "The lowest few forms of each molecule and the lowest path's saddles were relaxed in ωB97X-D3(BJ), in def2-TZVP with def2-SVP on C and H. So were that path's intermediates, and the reactants' complex and the deepest one where the potential binds them by over 34 kJ/mol, in one whole spin. That functional also gave the harmonic vibrations (by finite differences), the dipoles, the Mayer bond orders and the Hirshfeld charges, whose free atoms are spherical, spin-restricted Hartree–Fock ones.", "energies": "Single points on those structures in def2-TZVPD, with no counterpoise correction. ωB97M-V is the main method, and each molecule has the spin that is lowest in it. Open shells are unrestricted, and so is a singlet saddle, pair's complex or molecule with a partly filled d shell, where ωB97X-D3(BJ) finds that lower. Those states were tested for stability only in that functional, from which the others start. The d⁰ molecules of Cr, Ru and Os were tested too, unless a doubt says otherwise, but are taken as open shells only where all four functionals prefer that by 8 kJ/mol or more, since exact exchange favours it. Other singlet molecules are restricted and untested. r²SCAN has no exact exchange, and usually puts barriers too low. Spin–orbit coupling is left out, but for the levels of free O, OH and halogen atoms, which are from separate first-order PBE0 runs in our DFT code.", "thermal_terms": "Ideal gases at 1 bar, of rigid rotors with unscaled harmonic vibrations, each in one conformer. The entropy of modes under about 100 cm⁻¹ is damped by Grimme's formula. All the methods share these terms.", "rates": "Transition-state theory from the free reactants over each saddle, with Eckart's tunnelling. That is in series with their meeting, as hard spheres 5 Å across, and with the products' parting, by detailed balance with such a meeting (or for a single product, with its falling apart at kT/h). They're forward rates, in the limit of high pressure, with any complex in a steady state. An error of 10 kJ/mol changes one eightfold at 300 °C. The shared entropies' error can be tenfold too, and isn't in the spread."}, "known_errors": ["Against measurements on small molecules, ωB97M-V missed three of our five marks. Its reaction enthalpies are off by 7 kJ/mol on average (8%) in 27 cases with no transition metal, which passed, and by 20 (24%) in 14 with one, which missed. Its 16 rates of abstraction are off threefold on average, which passed. Its 12 other rates are off twentyfold, and their changes between like cases by 106%, which missed. The worst are its only two of transition metals: Ti(NMe2)4 with NH3 is ten million times too slow, for no known reason, and Fe(CO)4 with H2, which changes spin, 20,000 times too fast. Its 20 activation energies are off by 7 kJ/mol (42%), which missed. In that order CCSD(T), which lacks that Ti case, is off by 6%, 16%, elevenfold, eightfold and 21%. Four more cases have no calculated rate. Nearly all the rates are of silanes and germanes, and none is of Mo, W, Ru, Rh or Ir, nor of an exchange between centres, a silylation, an addition to an oxo or a transfer of O.", "In 47 random cases with a rate, most of them small, a separate search from other random starts gave one over ten times higher in 1 (2%), by 300,000 times, and over ten times lower in 2.", "DFT refines only the potential's lowest saddle for a stage, unless that fails. ", "No site's model was checked against a measurement on a surface. So a small difference between two sites may be chance."], "molecules": {"Hf(CH3O)3Cp": {"spin": "singlet", "reacting_bonds": ["Hf–C 2.51 Å, order 0.32; summed over that group's 5 donor atoms, 1.56"], "charges_e": ["Hf +0.73"], "dipole_D": 1.52, "symmetry_number": 1}, "cyclo[NHSiH2NHSiH2]": {"spin": "singlet", "reacting_bonds": ["H–N 1.00 Å, order 0.96"], "dipole_D": 0.0, "symmetry_number": 4}, "Hf(cyclo[NSiH2NHSiH2])(CH3O)3": {"spin": "singlet", "reacting_bonds": ["Hf–N 2.05 Å, order 0.93"], "charges_e": ["Hf +0.88"], "dipole_D": 1.02, "symmetry_number": 1}, "CpH": {"spin": "singlet", "reacting_bonds": ["H–C 1.11 Å, order 0.92"], "dipole_D": 0.49, "symmetry_number": 2}}, "reaction_enthalpy_at_298_K_kJ_mol": {"ωB97M-V": 49.9, "PW6B95-D3(BJ)": 53.7, "PBE0-D3(BJ)": 48.8, "r²SCAN-D4": 48.1, "range": "5.6 kJ/mol, 11% of their mean size", "signs": "agree"}, "of_which_zero_point_kJ_mol": -3.7, "reaction_entropy_at_298_K_J_mol_K": 28.1, "ωB97M-V_reaction_free_energy_at_1_bar_kJ_mol": {"100 °C": 40.1, "200 °C": 38.5, "300 °C": 37.1, "400 °C": 36.0}, "paths": [{"whole_spin": "singlet", "tries": 200, "path": "The lowest found. A lower one may exist.", "stages": [{"saddle_between": "the reactants' complex and the products' complex, by descents on the potential, whose saddle is like this one", "imaginary_mode_cm-1": "921i", "enthalpy_over_the_free_reactants_at_298_K_kJ_mol": {"ωB97M-V": 96.1, "PW6B95-D3(BJ)": 99.8, "PBE0-D3(BJ)": 84.1, "r²SCAN-D4": 76.9, "range": "22.9 kJ/mol, 26% of their mean size", "signs": "agree"}, "of_which_zero_point_kJ_mol": -8.8, "entropy_at_298_K_J_mol_K": -182.0, "parting": ["Hf–C 2.74 Å, order 0.22; summed over that group's 5 donor atoms, 0.54", "H–N 1.48 Å, order 0.22"], "forming": ["Hf–N 2.18 Å, order 0.63", "H–C 1.28 Å, order 0.62"], "charge_on_the_first_reactants_atoms_e": 0.12, "structure_Å": "Hf 0.00 0.00 0.00; C 0.07 2.58 2.08; H 0.97 2.64 2.72; H 0.10 3.44 1.38; H -0.82 2.70 2.73; O 0.03 1.37 1.40; C -2.59 -1.06 1.52; H -3.61 -1.03 1.11; H -2.51 -0.26 2.29; H -2.45 -2.03 2.02; O -1.65 -0.88 0.50; C 2.47 -1.39 1.52; H 2.17 -2.35 1.98; H 2.54 -0.63 2.32; H 3.48 -1.53 1.09; O 1.56 -1.01 0.53; C 0.08 1.51 -3.37; H 0.08 1.42 -4.45; C -1.07 1.93 -2.59; H -2.11 1.85 -2.91; C -0.64 2.31 -1.34; H -1.27 2.67 -0.52; C 0.82 2.25 -1.32; H 1.46 2.56 -0.50; C 1.25 1.84 -2.57; H 2.28 1.68 -2.87; N -0.02 -0.87 -2.00; H 0.03 0.33 -2.88; Si 1.18 -1.94 -2.68; H 1.97 -2.76 -1.73; H 2.14 -1.22 -3.56; N -0.09 -2.81 -3.49; H -0.12 -3.70 -3.96; Si -1.29 -1.86 -2.69; H -2.15 -2.61 -1.74; H -2.19 -1.07 -3.58"}]}], "rates": {"°C": [100, 200, 300, 400], "log10_rate_constant_cm3_per_molecule_and_s": {"ωB97M-V": [-29.2, -26.4, -24.5, -23.1], "PW6B95-D3(BJ)": [-29.7, -26.8, -24.8, -23.4], "PBE0-D3(BJ)": [-27.5, -25.1, -23.4, -22.2], "r²SCAN-D4": [-26.5, -24.3, -22.7, -21.6], "range": [3.2, 2.5, 2.1, 1.8]}, "ωB97M-V_log10_chance_per_collision": [-19.6, -16.8, -15.0, -13.7], "ωB97M-V_limited_at_300_°C_by": "a saddle", "ωB97M-V_tunnelling_factor_at_the_highest_saddle": [1.8, 1.4, 1.3, 1.2]}, "doubts": ["Some of these results are doubtful; see the notes after them."], "notes_on_the_results": {"doubts": ["cyclo[NHSiH2NHSiH2] has an imaginary mode, of 164i cm⁻¹, which is counted as real. A lower structure may lie near."]}, "run_times": ["search over shapes, conformers and spins, with the learned potential OrbMol-v2, 2 runs (25 to 26 atoms): 109 to 138 s each on 16 vCPUs (AMD EPYC).", "ωB97X-D3(BJ) relaxations and vibrations, and single points in four functionals, in PySCF, 2 runs (25 to 26 atoms): 2,300 to 2,390 s each on 16 vCPUs (AMD EPYC).", "search over shapes, conformers and spins, with the learned potential OrbMol-v2, 2 runs (10 to 11 atoms): 20 to 28 s each on 4 vCPUs (AMD EPYC).", "ωB97X-D3(BJ) relaxations and vibrations, and single points in four functionals, in PySCF (10 atoms): 187 s on 8 vCPUs (AMD EPYC).", "ωB97X-D3(BJ) relaxations and vibrations, and single points in four functionals, in PySCF (11 atoms): 154 s on 4 vCPUs (AMD EPYC).", "search for a reaction's path, with the learned potential OrbMol-v2, 2 runs (36 atoms): 2,202 to 2,865 s each on 16 vCPUs (AMD EPYC).", "ωB97X-D3(BJ) saddle search and vibrations, and single points in four functionals, in PySCF (36 atoms): 5,521 s on 32 vCPUs (AMD EPYC).", "ωB97X-D3(BJ) relaxation of a complex, in PySCF (36 atoms): 4,271 s on 32 vCPUs (AMD EPYC)."]}